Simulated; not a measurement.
{"film": "amorphous In–Ga–Zn oxide (In:Ga:Zn = 1:1:4)", "defect": "one added O", "series": "Added O atoms in amorphous In–Ga–Zn oxide (In:Ga:Zn = 1:1:4), from site to site", "method": "Plane-wave PAW DFT in our DFT code, at the one k-point (¼, ¼, ¼) and at the film's own fixed lattice. r²SCAN found the structures, with the middle of a smooth cutoff at 330 eV in the searches and then at 540 eV. HSE06, DD-PBE0 and HISS are single points at those structures, at 510 eV. DD-PBE0 has 1/ε∞ = 0.272 of exact exchange, by the film's calculated ε∞, and HISS is a double range-separated hybrid. An even number of electrons was relaxed without spin, and then tested for a lower magnetic state in r²SCAN, but in the hybrids only at a peroxide's saddles with a narrow gap. \"HSE06, relaxed\" is no single point, but has each structure converged again in HSE06. At each charge DFT relaxed starting structures about the site. Where a first round of those gave a form of the wanted sort, with an even number of electrons, a learned potential proposed more. The lowest form of that sort was taken, which needn't be the lowest in the cell. Where hops were searched, it then settled, step by step, into any lower minimum that it reaches with its charge kept, either over less than 0.2 eV or, if that minimum is no hop away, by a way no higher than its lowest hop. The film wasn't annealed about it. At −2 the added O is an oxide ion like the rest, and is taken to be the one that is left over when all O are matched to the perfect film's sites by the least movement. At 0 two O are bonded, as a peroxide. The first starts lay within about 3.5 Å of the chosen O, and were followed wherever they relaxed to. The charge −1, which has one hole within 4.2 Å of the added O, was searched from their forms. A single hole counts as trapped if two atoms have at least 0.45 of its spin in r²SCAN, by Hirshfeld's moments. r²SCAN tends to spread a hole, and to distort the film too little about it. It may find none where a hybrid would, and the hybrids' single points may bind one too weakly. That, or a missed form, would make the correlation energy U too low. So a hole was also relaxed in HSE06 directly, with the metals pushed back from one O near the defect, and the spin set there. It began from r²SCAN's lowest minimum, or from the form with no hole, and r²SCAN's starts may include its result. In \"HSE06, relaxed\", levels and comparisons between sites take the lower of the two forms, unless that hole went over 4.2 Å away. Where it's over 0.1 eV the lower, those comparisons leave out the other methods' values that involve this charge, as a film's means always do. They leave out those values in every method where HSE06's hole didn't stay at the defect, and r²SCAN's lies over 0.2 eV above one that spread or went elsewhere. A hop moves the defect by over 1.5 Å, or changes which anions are bonded to each other. It keeps its charge all the way, and in r²SCAN has a barrier back of at least 0.15 eV. Ways on which the charge leaves for a band weren't aimed at, and don't count. An oxide ion often moves by pushing on the next, so any O within 3 Å of it may make that move. But where the spare's own place moves no more than 1.5 Å, it's called a rearrangement, and isn't ranked among the ion's hops. A peroxide's paths were searched without spin, so a lower one on which its two holes part would be missed. A hop's barrier is r²SCAN's highest saddle over the start, with no zero-point energy or correction for images. Where it has several, those within 0.1 eV of that one were tested too, and some lower ones, as where its prefactor is large. So was every saddle at which a peroxide's bond is over 1.6 Å long, or shared with a third O, as the hybrids raise those. Its rate adds the waiting time over any of them that lengthens the wait by a quarter or more in some method. An untested one may still be the slowest. A rate is along that one way, and counts no time in any minimum but the start. A hop's end may fall further. A single hop may be undone, so these aren't the activation energies of diffusion. Climbing-image nudged elastic bands (NEBs) ran towards the likeliest neighbouring minima. A saddle was sought at each hump, and any that converged was relaxed down both sides, until saddles, or NEBs with no hump, joined the two ends, or a few rounds had run. The lowest hops found are given, with each sort of end in turn. Rates are from harmonic transition-state theory with quantum modes and no thermal expansion, times Skodje and Truhlar's tunnelling factor for a parabolic barrier. A prefactor is one saddle's rate divided by exp(−barrier/kT), so it includes the zero-point energy, which the barrier leaves out. Every method's rate has r²SCAN's prefactor, in which any other mode within 15 cm⁻¹ of zero counts as 15. The modes are the whole cell's, at the lower cutoff. Structures and charges are r²SCAN's. A way that was still unjoined after a few rounds of NEBs was dropped, unless those put it under every joined hop, in which case more were run. In, Ga and Zn count as bonded to O, F or N within 2.65, 2.35 and 2.5 Å, and to Cl within 0.35 more. Two anions are bonded within 2.1 Å, or 2.3 with Cl. A metal's count of O leaves out an added O₂. Its bond to O is broken or made if it passes that length by 0.15 Å on both sides.", "film's_making": "The film is modelled by 6 cubic, periodic and stoichiometric cells of 156 atoms, with no surface and no hydrogen of their own. A learned potential cooled each from a melt, at 10 K/ps from 1,900 to 700 K, at no pressure. 2 more of this film's cells were dropped for beginning to crystallise. r²SCAN relaxed the cells to zero pressure, though a cube keeps a shear stress of about 1 GPa, and aged them: it put a vacancy (neutral, and +2) or a proton at each O, or a hydride beside each metal atom, relaxed, undid that and relaxed again, and kept any form that was over 0.04 eV lower with no O–O or metal–metal bond. A wider search can still find lower ones. A sputtered or ALD film isn't made so, and its structure may differ.", "known_errors": "At 14 sites of seven such defects in two compositions, r²SCAN's search was repeated with about twice the starts and paths. Two, of F and Cl in an O's place, found lower starts and hadn't ended. Of the others' 14 lowest barriers, eight stayed within 0.05 eV, and six fell, by 3 to 23%, so a lower hop is often missed. Converged again in cells four times as large, in r²SCAN at the lower cutoff, 13 barriers moved by 0.06 eV (root mean square; 4% of their mean), and one of them by about 20%. Another, which moves 26 atoms, didn't converge there. At the same structures, 94 r²SCAN barriers, none of them O₂'s, differed in VASP by 0.05 eV (root mean square; 4% of their mean), and the oxide ion's by 9%. Against the RPA at the same structures, 131 barriers of F, Cl, N₂ and the oxide ion differed by 8% in r²SCAN, 4% in HSE06, 5% in DD-PBE0 and 14% in HISS (root mean squares, over their mean of 1.3 eV). But 31 of a peroxide were on average 5% under the RPA's in r²SCAN, and 28% over it in HSE06, 33% in DD-PBE0 and 55% in HISS. These defects' prefactors weren't tested, and nor was the harmonic approximation.", "lab_check": "We know of no measured barrier or rate that is surely this defect's, so these values are unchecked.", "cell": {"atoms": "In12 Ga12 Zn48 O84", "side_Å": 12.51, "film's_density_g/cm³": 5.7}, "site": "cell 6, site 94, an O that was chosen at random, apart from its cell's others", "charges": [{"charge": "−2", "start": {"it_is": "an oxide ion", "its_anions": [{"atom": "O", "its_metals_(and_how_many_O_each_has)": "Ga at 1.93 Å (5 O), Zn at 1.95 Å (5 O), Zn at 2.20 Å (5 O), Zn at 2.44 Å (5 O)", "Bader_charge_e": -1.31}]}, "other_charges'_lowest_forms,_with_electrons_at_the_conduction_edge": {"0": {"away_Å": 2.3, "over_this_start,_with_that_move_but_no_barrier_eV": {"r²SCAN": 2.11, "HSE06": 2.42, "DD-PBE0": 3.22, "HISS": 3.26, "HSE06, relaxed": 2.5}}, "−1": {"away_Å": 0.2, "over_this_start,_with_that_move_but_no_barrier_eV": {"HSE06, relaxed": 1.39}}}, "search": "43 relaxations at neighbouring places, 27 NEBs and 26 saddles, some of which may be the same", "hops": [{"hop": "the spare oxide ion moves on", "the_spare's_place_moves,_whichever_O_takes_it,_by_Å": 3.4, "saddles_on_the_way": 4, "film's_change": {"furthest_move": "O by 1.82 Å", "move_over_0.5_Å": "2 O, 1 Zn and 2 Ga", "bonds_broken": "2 Ga–O and 3 Zn–O", "bonds_made": "1 In–O, 1 Ga–O and 4 Zn–O"}, "saddle": {"its_unstable_mode_moves_most": "O", "moving_O's_metals": "Ga at 1.79 Å (4 O), Zn at 1.89 Å (5 O)", "atoms_within_3.5_Å_of_the_moving_O_xyz": "O 0.00 0.00 0.00; Ga 0.05 1.67 0.63; Zn 0.10 -1.36 -1.32; O -1.04 -2.54 0.19; Zn -2.49 -1.19 0.03; O -0.46 1.41 2.45; O 1.42 1.79 -1.83; Zn 2.62 0.23 -1.58; O 2.10 -1.67 -1.58; O -2.89 0.38 1.11; Zn 2.68 -0.85 1.48; O -1.13 3.00 0.08; O -0.51 -0.13 -3.18; O 1.64 2.63 1.02; O 1.69 -2.45 1.49; In -0.24 -2.57 2.22; Zn -1.91 0.14 2.82; Zn -2.82 2.04 0.16", "imaginary_wavenumber_cm⁻¹": 99}, "end": {"it_is": "an oxide ion", "its_anions": [{"atom": "O", "its_metals_(and_how_many_O_each_has)": "Ga at 1.91 Å (4 O), Zn at 1.96 Å (5 O), Zn at 1.97 Å (4 O), Zn at 2.25 Å (5 O)", "Bader_charge_e": -1.32}]}, "end_over_the_start_eV": {"r²SCAN": 0.45, "HSE06": 0.5, "DD-PBE0": 0.51, "HISS": 0.56, "HSE06, relaxed": 0.52}, "barrier_eV": {"r²SCAN": 0.8, "HSE06": 0.87, "DD-PBE0": 0.88, "HISS": 0.95, "HSE06, relaxed": 0.89}, "barrier's_range_across_methods": {"eV": 0.16, "percent_of_their_mean": 18}, "zero-point_change_eV": -0.03, "rates": {"100 °C": {"prefactor_THz": 37.0, "log10_of_the_rate_per_second": {"r²SCAN": 2.8, "HSE06": 1.8, "DD-PBE0": 1.6, "HISS": 0.7, "HSE06, relaxed": 1.5}, "range_in_decades": 2.1}, "250 °C": {"prefactor_THz": 34.0, "log10_of_the_rate_per_second": {"r²SCAN": 5.9, "HSE06": 5.2, "DD-PBE0": 5.0, "HISS": 4.3, "HSE06, relaxed": 4.9}, "range_in_decades": 1.5}, "400 °C": {"prefactor_THz": 33.0, "log10_of_the_rate_per_second": {"r²SCAN": 7.6, "HSE06": 7.0, "DD-PBE0": 6.9, "HISS": 6.4, "HSE06, relaxed": 6.8}, "range_in_decades": 1.2}}}, {"hop": "the spare oxide ion moves on", "the_spare's_place_moves,_whichever_O_takes_it,_by_Å": 1.69, "saddles_on_the_way": 3, "film's_change": {"furthest_move": "O by 1.69 Å", "move_over_0.5_Å": "3 O, 3 Zn, 1 Ga and 1 In", "bonds_broken": "3 In–O, 3 Ga–O and 4 Zn–O", "bonds_made": "1 In–O, 1 Ga–O and 5 Zn–O"}, "saddle": {"its_unstable_mode_moves_most": "Zn", "moving_O's_metals": "Zn at 1.90 Å (4 O), Zn at 1.95 Å (4 O), In at 2.02 Å (6 O)", "atoms_within_3.5_Å_of_the_moving_O_xyz": "O 0.00 0.00 0.00; Zn 0.01 1.31 -1.39; Zn -0.11 -1.75 -0.85; In 0.06 1.21 1.62; Zn -2.43 -0.53 0.29; Zn 2.60 0.61 0.01; O -2.04 -1.29 -1.41; O 1.96 1.16 -1.71; O -0.28 2.84 0.03; O -2.34 1.35 0.95; O 0.78 -0.86 2.64; O -0.04 -3.03 0.59; Ga -0.47 -2.18 2.14; O 2.12 1.81 1.50; O 1.05 -1.85 -2.35; O -2.05 -1.25 2.07; O 2.99 -1.12 0.58; O -0.96 1.23 -2.99", "imaginary_wavenumber_cm⁻¹": 83}, "end": {"it_is": "an oxide ion", "its_anions": [{"atom": "O", "its_metals_(and_how_many_O_each_has)": "Ga at 1.80 Å (4 O), Zn at 1.98 Å (5 O), Zn at 2.09 Å (5 O), Zn at 2.43 Å (5 O)", "Bader_charge_e": -1.29}]}, "end_over_the_start_eV": {"r²SCAN": 0.75, "HSE06": 0.75, "DD-PBE0": 0.76, "HISS": 0.77, "HSE06, relaxed": 0.77}, "barrier_eV": {"r²SCAN": 1.01, "HSE06": 1.07, "DD-PBE0": 1.09, "HISS": 1.17, "HSE06, relaxed": 1.09}, "barrier's_range_across_methods": {"eV": 0.16, "percent_of_their_mean": 15}, "zero-point_change_eV": -0.05, "other_saddles_that_slow_it": [{"over_r²SCAN's_highest_eV": {"r²SCAN": -0.07, "HSE06": -0.09, "DD-PBE0": -0.09, "HISS": -0.11}, "imaginary_wavenumber_cm⁻¹": 98, "zero-point_change_eV": -0.03, "prefactor_THz": {"100 °C": 16.0, "250 °C": 15.0, "400 °C": 15.0}}, {"over_r²SCAN's_highest_eV": {"r²SCAN": -0.11, "HSE06": -0.09, "DD-PBE0": -0.09, "HISS": -0.05}, "imaginary_wavenumber_cm⁻¹": 48, "zero-point_change_eV": -0.06, "prefactor_THz": {"100 °C": 28.0, "250 °C": 23.0, "400 °C": 21.0}}], "rates": {"100 °C": {"prefactor_THz": 74.0, "log10_of_the_rate_per_second": {"r²SCAN": 0.0, "HSE06": -0.7, "DD-PBE0": -1.0, "HISS": -2.2, "HSE06, relaxed": -1.1}, "range_in_decades": 2.2}, "250 °C": {"prefactor_THz": 65.0, "log10_of_the_rate_per_second": {"r²SCAN": 3.7, "HSE06": 3.2, "DD-PBE0": 3.0, "HISS": 2.2, "HSE06, relaxed": 3.0}, "range_in_decades": 1.6}, "400 °C": {"prefactor_THz": 62.0, "log10_of_the_rate_per_second": {"r²SCAN": 5.8, "HSE06": 5.4, "DD-PBE0": 5.3, "HISS": 4.6, "HSE06, relaxed": 5.2}, "range_in_decades": 1.2}}, "notes": ["Its rates count the other saddles given too, while the barrier and the prefactor beside them are those of r²SCAN's highest alone. A height over it is from single points at both saddles, as the search left them, with spin tested only at a narrow gap. Relaxed HSE06 takes HSE06's."]}], "barriers_of_the_other_hops_that_were_found,_in_r²SCAN_at_the_lower_cutoff_eV": [1.03, 1.7, 2.1], "notes": ["While its hops were searched, it settled 0.08 eV under the first search's lowest form, in r²SCAN, and they start from there."]}, {"charge": "0", "start": {"it_is": "a peroxide ion", "bonds": ["O–O at 1.489 Å"], "its_anions": [{"atom": "O", "its_metals_(and_how_many_O_each_has)": "Zn at 1.95 Å (5 O), Zn at 1.99 Å (4 O)", "Bader_charge_e": -0.72}, {"atom": "O", "its_metals_(and_how_many_O_each_has)": "Ga at 1.99 Å (5 O), In at 2.21 Å (5 O)", "Bader_charge_e": -0.73}]}, "other_charges'_lowest_forms,_with_electrons_at_the_conduction_edge": {"−1": {"away_Å": 2.3, "over_this_start,_with_that_move_but_no_barrier_eV": {"HSE06, relaxed": -1.1}}, "−2": {"away_Å": 2.3, "over_this_start,_with_that_move_but_no_barrier_eV": {"r²SCAN": -2.11, "HSE06": -2.42, "DD-PBE0": -3.22, "HISS": -3.26, "HSE06, relaxed": -2.5}}}, "search": "36 relaxations at neighbouring places, 15 NEBs and 19 saddles, some of which may be the same", "hops": [{"hop": "the O–O bond passes to another pair of O", "saddles_on_the_way": 1, "film's_change": {"furthest_move": "O by 2.13 Å", "move_over_0.5_Å": "3 O and 1 Zn", "bonds_broken": "1 In–O and 4 Zn–O", "bonds_made": "4 Zn–O"}, "saddle": {"its_unstable_mode_moves_most": "O", "bonds": ["O–O at 1.926 Å", "O–O at 2.030 Å"], "its_anions": [{"atom": "O", "its_metals_(and_how_many_O_each_has)": "Zn at 2.00 Å (4 O), In at 2.16 Å (6 O), Zn at 2.20 Å (5 O)", "Bader_charge_e": -1.01}, {"atom": "O", "its_metals_(and_how_many_O_each_has)": "Zn at 1.90 Å (4 O), Zn at 2.11 Å (5 O), Zn at 2.22 Å (5 O)", "Bader_charge_e": -0.72}, {"atom": "O", "its_metals_(and_how_many_O_each_has)": "Ga at 1.95 Å (5 O), Zn at 2.12 Å (5 O), In at 2.16 Å (5 O)", "Bader_charge_e": -1.08}], "moving_O's_metals": "Zn at 1.90 Å (4 O), Zn at 2.11 Å (5 O), Zn at 2.22 Å (5 O)", "atoms_within_3.5_Å_of_the_moving_O_xyz": "O 0.00 0.00 0.00; Zn -0.77 1.60 -0.66; O -1.75 -0.47 0.65; O 1.70 0.57 -0.95; Zn -0.49 -2.03 -0.26; Zn 1.98 -0.58 0.80; Zn -0.75 -0.29 2.37; O 1.48 -2.11 -0.51; O 1.03 -1.03 2.47; In 1.55 -1.11 -2.30; O -1.38 1.22 -2.46; O -1.03 -2.08 -2.11; O -1.55 2.61 0.81; O 0.50 3.08 -1.05; Ga 2.24 2.42 -0.68; Zn -2.11 -0.58 -2.64", "imaginary_wavenumber_cm⁻¹": 306}, "end": {"it_is": "a peroxide ion", "bonds": ["O–O at 1.492 Å"], "its_anions": [{"atom": "O", "its_metals_(and_how_many_O_each_has)": "In at 2.12 Å (6 O)", "Bader_charge_e": -0.67}, {"atom": "O", "its_metals_(and_how_many_O_each_has)": "Zn at 2.03 Å (4 O), Zn at 2.05 Å (4 O), Zn at 2.07 Å (5 O)", "Bader_charge_e": -0.75}]}, "end_over_the_start_eV": {"r²SCAN": -0.21, "HSE06": -0.21, "DD-PBE0": -0.2, "HISS": -0.17, "HSE06, relaxed": -0.21}, "barrier_eV": {"r²SCAN": 1.28, "HSE06": 1.71, "DD-PBE0": 1.78, "HISS": 2.09, "HSE06, relaxed": 1.7}, "barrier's_range_across_methods": {"eV": 0.8, "percent_of_their_mean": 47}, "zero-point_change_eV": -0.07, "rates": {"100 °C": {"prefactor_THz": 180.0, "log10_of_the_rate_per_second": {"r²SCAN": -3.1, "HSE06": -8.9, "DD-PBE0": -9.8, "HISS": -13.9, "HSE06, relaxed": -8.7}, "range_in_decades": 10.9}, "250 °C": {"prefactor_THz": 140.0, "log10_of_the_rate_per_second": {"r²SCAN": 1.8, "HSE06": -2.3, "DD-PBE0": -3.0, "HISS": -5.9, "HSE06, relaxed": -2.2}, "range_in_decades": 7.7}, "400 °C": {"prefactor_THz": 120.0, "log10_of_the_rate_per_second": {"r²SCAN": 4.5, "HSE06": 1.3, "DD-PBE0": 0.8, "HISS": -1.5, "HSE06, relaxed": 1.4}, "range_in_decades": 6.0}}}], "barriers_of_the_other_hops_that_were_found,_in_r²SCAN_at_the_lower_cutoff_eV": [1.37, 1.72], "notes": ["r²SCAN's search found a way at about 1.18 eV on which its charge or spin doesn't stay in place, and which isn't counted.", "r²SCAN's search also met a minimum 0.21 eV under the start, with the defect 3.3 Å away and 4 of the atoms moved by over 0.5 Å.", "In r²SCAN, HSE06, DD-PBE0, HISS and relaxed HSE06, another charge's lowest form lies under the top of every hop that was found, so it may sooner change its charge in a film that has free electrons. Doing so in place may take more."]}], "note_on_the_runs": "A run of rough relaxations has up to four, with the time of all and the steps of the longest.", "run_times": ["rough r²SCAN relaxations of a search, in our DFT code, 21 runs (157 atoms): 224 to 2,304 s each on 4 vCPUs (AMD EPYC, AMD EPYC 9755, Intel Xeon).", "rough r²SCAN bands, with their saddles and descents, in our DFT code, 42 runs (157 atoms): 179 to 5,131 s each on 4 vCPUs (AMD EPYC, AMD EPYC 9755, Intel Xeon).", "r²SCAN saddle search and single point, in our DFT code, 3 runs (157 atoms): 153 to 317 s each on 8 vCPUs (AMD EPYC, Intel Xeon).", "single points in HSE06, DD-PBE0, HISS, with the search for lower states, in our DFT code, 6 runs (157 atoms): 36 to 71 s each on one H100.", "HSE06 saddle search and single point, in our DFT code, 3 runs (157 atoms): 27 to 34 s each on one H100.", "r²SCAN relaxation and single point, in our DFT code, 3 runs (157 atoms): 122 to 170 s each on 8 vCPUs (AMD EPYC).", "HSE06 relaxation and single point, in our DFT code, 3 runs (157 atoms): 20 to 25 s each on one H100.", "the whole cell's rough r²SCAN force constants, by finite differences, in our DFT code, 9 runs (157 atoms): 144 to 220 s each on one H100.", "single points in r²SCAN, HSE06, DD-PBE0, HISS, with the search for lower states, in our DFT code, 6 runs (157 atoms): 37 to 66 s each on one H100."]}